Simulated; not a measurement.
{"property": "migration barrier, by several methods", "host": "SiGe", "host_structure": "ordered zinc-blende", "defect": "interstitial Ni", "charge": 0, "unpaired_electrons": 0, "definition": "The highest point of the lowest path that was found on which the guest can travel without end in at least one direction, counted from the defect's lowest form (a form is a relaxed local minimum), at a fixed charge and spin. As for diffusion in equilibrium, the path needn't pass through that form, though a guest that starts there has to get out of it first. The guest may take a host atom's site while that atom stays beside it (within 3.3 Å for the lowest form, unless the path has a lower one, and about 4.7 Å on the way, or 0.3 Å more in the larger cell). It leaves out the energy to form the defect, and any trapping at others. That path is r²SCAN's, for travel in all three dimensions. A rough first look in r²SCAN tried the charges +2, +1 and 0, and set aside +2 and +1, for which it had no lowest form that held its carriers. This one was taken as the only one left. It needn't be the stable one at a given Fermi level.", "in_every_method": "The structures are r²SCAN's, in fixed supercells on the host's r²SCAN lattice, and the other methods' values are at those. A method shares the doubts of those that it builds on. There is no zero-point, thermal or spin–orbit term, and the two functionals have no added dispersion term. The values are for supercells with no spin polarisation, and a state with opposite moments on two parts of the defect can be lower.", "check_against_measurements": "The measured barriers were of guests and vacancies, mostly in silicon, all under 2.1 eV, and none of a halogen. RPA+ and CCSD(T) came no nearer than r²SCAN. The search can miss a lower form or path, which no later method would mend, and a measured barrier can include trapping or be along a harder direction.", "methods": [{"method": "r²SCAN", "program": "dft", "how": "Plane-wave PAW DFT, on the host's r²SCAN lattice, with the supercell fixed and all atoms free. Forms were relaxed from many starts and joined by climbing-image elastic bands, in r²SCAN at 420 eV, in 64 sites with 2×2×2 k-points. The search then went on from its low forms and hops in 216 sites with one mean-value k-point. In all it took 72 relaxations and 30 bands in r²SCAN. r²SCAN's barrier is from single points on the deciding structures, at 520 eV with 2×2×2 k-points. Those runs were made earlier, and aren't among the times below.", "known_error": "It missed 20 measured barriers in covalent semiconductors by 0.11 eV on average (at worst 0.75 too low).", "barrier_eV": 0.39}, {"method": "HSE06", "program": "dft", "how": "r²SCAN's value, plus the change from r²SCAN to HSE06 in self-consistent single points, in 64 sites at 520 eV with 2×2×2 k-points.", "known_error": "It missed 20 measured barriers in covalent semiconductors by 0.14 eV on average (at worst 0.76 too low).", "barrier_eV": 0.39}, {"method": "RPA+ on r²SCAN's orbitals", "program": "dft", "how": "r²SCAN's value, plus the change from r²SCAN to exact exchange with random-phase correlation and a local short-range correction, evaluated once on r²SCAN's orbitals. That is for the whole cell of 64 sites at 500 eV, without the cores' correlation, at the one k-point (½, ½, 0).", "known_error": "It missed 19 measured barriers in covalent semiconductors by 0.11 eV on average (at worst 0.78 too low). Another k-point moved its change by up to 0.24 eV in a test with a small gap, and by 0.03 or less in four others.", "barrier_eV": 0.32, "each_run_with_its_scf": ["17.8 minutes on 32 vCPUs, with 18 GiB", "15.8 minutes on 32 vCPUs, with 18 GiB"]}, {"method": "RPA+ on HSE06's orbitals", "program": "dft", "how": "HSE06's value, plus the change from HSE06 to exact exchange with random-phase correlation and a local short-range correction, evaluated once on HSE06's orbitals. That is for the whole cell of 64 sites at 500 eV, without the cores' correlation, at the one k-point (½, ½, 0).", "known_error": "It missed 20 measured barriers in covalent semiconductors by 0.11 eV on average (at worst 0.77 too low). Other k-points moved its change by up to 0.05 eV in five hops in Si and Ge.", "barrier_eV": 0.32, "each_run_with_its_scf": ["31.2 minutes on 32 vCPUs, with 24 GiB", "19.5 minutes on 32 vCPUs, with 24 GiB"]}, {"method": "CCSD(T) embedded in RPA+", "program": "dft", "how": "The value in RPA+ on HSE06's orbitals, plus the change when coupled cluster with singles, doubles and perturbative triples replaces it for 72 electrons on and around 1 Ni, 3 Ge and 3 Si, in the same cell and at the same k-point. It keeps about 8 to 11 virtual natural orbitals for each occupied one, with an MP2 correction for more. The rest of the crystal stays in RPA+.", "known_error": "It missed 20 measured barriers in covalent semiconductors by 0.11 eV on average (at worst 0.73 too low). A larger region or more virtual orbitals moved it by up to 0.03 eV in five simple closed-shell hops.", "doubts": ["Some of these results are doubtful; see the notes after them."], "barrier_eV": 0.24, "each_run_with_its_scf_and_rpa": ["84.8 minutes on 60 vCPUs, with 53 GiB", "53.3 minutes on 60 vCPUs, with 53 GiB"], "notes_on_the_results": {"doubts": ["The region's orbitals weren't clearly set apart from the rest in both structures, so the two regions may not be alike.", "The program warned of embedding_orbital_count_uncertain, as given below."]}}], "warnings_in_those_runs": {"correlation_precision": "With these settings, the correlated method runs partly below double precision.", "embedding_orbital_count_uncertain": "The ccsd_t region doesn't have a well-defined number of occupied orbitals, so its energy can jump between runs."}, "structures": {"about": "r²SCAN's places in the smaller cell, in Å, of the atoms near the change, at the minimum and then at the saddle, where like atoms are paired by nearness. The saddle needn't lie beside the minimum, so the arrows needn't show a single hop, and an atom's periodic image may be nearer to the guest than the place that is shown. A star marks CCSD(T)'s region.", "unit_cell_ang": [[5.545, 0.0, 0.0], [0.0, 5.545, 0.0], [0.0, 0.0, 5.545]], "supercell_ang": [[0.0, 0.0, 11.09], [11.09, 0.0, 0.0], [0.0, 11.09, 0.0]], "atoms": ["Ni* 0.00 0.00 0.00 → -0.55 0.67 1.06", "Ge* 0.52 -0.52 2.31 → 0.67 -0.69 2.42", "Si* -0.87 0.87 -1.94 → -0.88 0.89 -1.93", "Si* -0.87 -1.94 0.87 → -0.82 -1.86 0.91", "Si* 1.94 0.87 0.87 → 1.86 0.82 0.91", "Ge* -2.31 -0.52 -0.52 → -2.25 -0.49 -0.52", "Ge* 0.52 2.31 -0.53 → 0.50 2.27 -0.54", "Si -0.87 0.87 3.66 → -0.82 0.82 3.59", "Ge -2.24 2.24 2.24 → -2.25 2.25 2.22", "Si -0.87 3.66 0.87 → -0.88 3.66 0.84", "Si -3.66 0.87 0.87 → -3.67 0.88 0.85", "Si 1.89 -1.89 -1.89 → 1.90 -1.90 -1.91"]}, "run_times": ["r²SCAN single point, in the DFT code, 2 runs (65 atoms): 22 to 23 s each on 16 vCPUs (AMD EPYC).", "HSE06 single point, in the DFT code, 2 runs (65 atoms): 146 to 265 s each on 16 vCPUs (AMD EPYC).", "RPA+ single point on r²SCAN's orbitals, in the DFT code, 2 runs (65 atoms): 950 to 1,069 s each on 32 vCPUs (AMD EPYC).", "RPA+ single point on HSE06's orbitals, in the DFT code, 2 runs (65 atoms): 1,171 to 1,873 s each on 32 vCPUs (AMD EPYC, Intel Xeon).", "CCSD(T) within RPA+ single point on HSE06's orbitals, in the DFT code, 2 runs (65 atoms): 3,196 to 5,089 s each on 60 vCPUs (AMD EPYC, Intel Xeon)."]}